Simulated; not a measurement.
{"reaction": "AlH(CH3)2 + Si2Cl6 → Al(SiCl3)(CH3)2 + SiHCl3", "what": "Silylation in the gas: H on Al changes places with SiCl3 on the Si of Si2Cl6.", "about": "One reaction of two uncharged molecules in the gas. The first is a precursor for atomic layer or chemical vapour deposition, a fragment of one or the product of its earlier exchanges, and the other a co-reactant, etchant, by-product or radical that it may meet. Such reactions run where doses overlap, and are only analogues of those on a surface. The reaction was listed by rule, so the same pair may react faster in another way, and its molecules may never have been made. Each is taken as a monomer, though some, such as BH3 and many of Al's, dimerise. Formulas show which atoms are joined, and no multiple bonds.", "method": {"program": "PySCF 2.15.1, in Gaussian basis sets with density fitting. Elements beyond Kr have scalar-relativistic core potentials, and lighter ones no relativity.", "search": "The learned potential OrbMol-v2 searched each molecule's shapes, conformers and spins. It sought the path from random guesses with the bonds half made, and by drawing the free molecules together, and followed each saddle down on both sides. Isomers of one complex are taken to interconvert freely.", "structures": "The lowest few forms of each molecule and the lowest path's saddles were relaxed in ωB97X-D3(BJ), in def2-TZVP with def2-SVP on C and H. So were that path's intermediates, and the reactants' complex and the deepest one where the potential binds them by over 34 kJ/mol, in one whole spin. That functional also gave the harmonic vibrations (by finite differences), the dipoles, the Mayer bond orders and the Hirshfeld charges, whose free atoms are spherical, spin-restricted Hartree–Fock ones.", "energies": "Single points on those structures in def2-TZVPD, with no counterpoise correction. ωB97M-V is the main method, and each molecule has the spin that is lowest in it. Open shells are unrestricted, and so is a singlet saddle, pair's complex or molecule with a partly filled d shell, where ωB97X-D3(BJ) finds that lower. Those states were tested for stability only in that functional, from which the others start. The d⁰ molecules of Cr, Ru and Os were tested too, unless a doubt says otherwise, but are taken as open shells only where all four functionals prefer that by 8 kJ/mol or more, since exact exchange favours it. Other singlet molecules are restricted and untested. r²SCAN has no exact exchange, and usually puts barriers too low. Spin–orbit coupling is left out, but for the levels of free O, OH and halogen atoms, which are from separate first-order PBE0 runs in our DFT code.", "CCSD(T)": "On restricted Hartree–Fock orbitals with a frozen core, in def2-TZVPP, plus MP2's change on going to def2-QZVPP. It isn't extrapolated to a complete basis. Transition metals' outer s and p shells, and the d shells of Ga to Br and In to I, are correlated in these valence bases with no counterpoise correction, which overbinds their saddles and complexes (by up to 26 kJ/mol, or 39%, in a few tests in MP2).", "thermal_terms": "Ideal gases at 1 bar, of rigid rotors with unscaled harmonic vibrations, each in one conformer. The entropy of modes under about 100 cm⁻¹ is damped by Grimme's formula. All the methods share these terms.", "rates": "Transition-state theory from the free reactants over each saddle, with Eckart's tunnelling. That is in series with their meeting, as hard spheres 5 Å across, and with the products' parting, by detailed balance with such a meeting (or for a single product, with its falling apart at kT/h). They're forward rates, in the limit of high pressure, with any complex in a steady state. An error of 10 kJ/mol changes one eightfold at 300 °C. The shared entropies' error can be tenfold too, and isn't in the spread."}, "known_errors": ["Against measurements on small molecules, ωB97M-V missed three of our five marks. Its reaction enthalpies are off by 7 kJ/mol on average (8%) in 27 cases with no transition metal, which passed, and by 20 (24%) in 14 with one, which missed. Its 16 rates of abstraction are off threefold on average, which passed. Its 12 other rates are off twentyfold, and their changes between like cases by 106%, which missed. The worst are its only two of transition metals: Ti(NMe2)4 with NH3 is ten million times too slow, for no known reason, and Fe(CO)4 with H2, which changes spin, 20,000 times too fast. Its 20 activation energies are off by 7 kJ/mol (42%), which missed. In that order CCSD(T), which lacks that Ti case, is off by 6%, 16%, elevenfold, eightfold and 21%. Four more cases have no calculated rate. Nearly all the rates are of silanes and germanes, and none is of Mo, W, Ru, Rh or Ir, nor of an exchange between centres, a silylation, an addition to an oxo or a transfer of O.", "In 47 random cases with a rate, most of them small, a separate search from other random starts gave one over ten times higher in 1 (2%), by 300,000 times, and over ten times lower in 2.", "DFT refines only the potential's lowest saddle for a stage, unless that fails. "], "molecules": {"AlH(CH3)2": {"spin": "singlet", "reacting_bonds": ["Al–H 1.59 Å, order 0.94"], "charges_e": ["Al +0.55"], "dipole_D": 0.75, "symmetry_number": 2}, "Si2Cl6": {"spin": "singlet", "reacting_bonds": ["Si–Si 2.31 Å, order 0.90"], "charges_e": ["Si +0.24"], "dipole_D": 0.0, "symmetry_number": 6}, "Al(SiCl3)(CH3)2": {"spin": "singlet", "reacting_bonds": ["Al–Si 2.44 Å, order 0.79"], "charges_e": ["Al +0.52"], "dipole_D": 3.38, "symmetry_number": 2}, "SiHCl3": {"spin": "singlet", "reacting_bonds": ["Si–H 1.47 Å, order 0.94"], "charges_e": ["Si +0.35"], "dipole_D": 0.83, "symmetry_number": 3}}, "reaction_enthalpy_at_298_K_kJ_mol": {"ωB97M-V": -16.8, "PW6B95-D3(BJ)": -18.6, "PBE0-D3(BJ)": -17.7, "r²SCAN-D4": -16.3, "CCSD(T)": -19.0, "range": "2.7 kJ/mol, 15% of their mean size", "signs": "agree"}, "of_which_zero_point_kJ_mol": 5.5, "reaction_entropy_at_298_K_J_mol_K": 17.0, "ωB97M-V_reaction_free_energy_at_1_bar_kJ_mol": {"100 °C": -23.2, "200 °C": -24.9, "300 °C": -26.6, "400 °C": -28.3}, "paths": [{"whole_spin": "singlet", "tries": 216, "path": "The lowest found. A lower one may exist.", "another_search": "Those tries were in two searches, of which the other found no path.", "stages": [{"saddle_between": "the reactants' complex and the products' complex, by descents in DFT", "imaginary_mode_cm-1": "116i", "enthalpy_over_the_free_reactants_at_298_K_kJ_mol": {"ωB97M-V": 55.5, "PW6B95-D3(BJ)": 39.5, "PBE0-D3(BJ)": 41.6, "r²SCAN-D4": 49.0, "range": "16.0 kJ/mol, 34% of their mean size", "signs": "agree"}, "of_which_zero_point_kJ_mol": 10.0, "entropy_at_298_K_J_mol_K": -183.3, "parting": ["Al–H 1.85 Å, order 0.27", "Si–Si 2.52 Å, order 0.70"], "forming": ["Al–Si 2.82 Å, order 0.13", "Si–H 1.53 Å, order 0.66"], "other_bonds_between_the_two": ["Al–Si 2.84 Å, order 0.20", "Al–Cl 2.38 Å, order 0.52"], "charge_on_the_first_reactants_atoms_e": 0.09, "structure_Å": "Al 0.00 0.00 0.00; C -0.28 0.88 1.70; H -1.35 1.00 1.91; H 0.16 0.28 2.51; H 0.19 1.88 1.73; C -0.41 -1.76 -0.68; H -0.47 -1.80 -1.78; H 0.35 -2.50 -0.36; H -1.39 -2.09 -0.29; H -1.35 0.80 -0.97; Cl 0.08 3.48 -0.83; Si -0.90 1.97 -1.84; Cl -2.85 2.72 -1.67; Cl -0.87 1.87 -3.91; Si 1.38 0.98 -2.25; Cl 1.63 -0.64 -3.48; Cl 2.33 0.29 -0.39; Cl 2.67 2.40 -2.91"}], "lowest_complexes_found": [{"what": "the products' complex", "enthalpy_over_the_free_reactants_at_298_K_kJ_mol": {"ωB97M-V": -55.6, "PW6B95-D3(BJ)": -61.9, "PBE0-D3(BJ)": -57.0, "r²SCAN-D4": -51.3, "range": "10.6 kJ/mol, 19% of their mean size", "signs": "agree"}, "entropy_at_298_K_J_mol_K": -161.2, "parting": ["Al–H 3.24 Å, order 0.00", "Si–Si 3.92 Å, order 0.00"], "forming": ["Al–Si 2.45 Å, order 0.78", "Si–H 1.46 Å, order 0.93"], "other_bonds_between_the_two": ["Al–Cl 2.56 Å, order 0.32"], "charge_on_the_first_reactants_atoms_e": -0.03}, {"what": "the reactants' complex", "enthalpy_over_the_free_reactants_at_298_K_kJ_mol": {"ωB97M-V": -28.2, "PW6B95-D3(BJ)": -35.5, "PBE0-D3(BJ)": -33.4, "r²SCAN-D4": -26.8, "range": "8.7 kJ/mol, 28% of their mean size", "signs": "agree"}, "entropy_at_298_K_J_mol_K": -157.0, "parting": ["Al–H 1.62 Å, order 0.73", "Si–Si 2.32 Å, order 0.91"], "forming": ["Al–Si 3.25 Å, order 0.06", "Si–H 2.50 Å, order 0.07"], "other_bonds_between_the_two": ["Al–Cl 2.51 Å, order 0.33"], "charge_on_the_first_reactants_atoms_e": -0.13}]}], "rates": {"°C": [100, 200, 300, 400], "log10_rate_constant_cm3_per_molecule_and_s": {"ωB97M-V": [-23.8, -21.9, -20.7, -19.8], "PW6B95-D3(BJ)": [-21.5, -20.1, -19.2, -18.6], "PBE0-D3(BJ)": [-21.8, -20.4, -19.4, -18.7], "r²SCAN-D4": [-22.8, -21.2, -20.1, -19.3], "range": [2.3, 1.8, 1.5, 1.2]}, "ωB97M-V_log10_chance_per_collision": [-14.3, -12.5, -11.3, -10.4], "ωB97M-V_limited_at_300_°C_by": "a saddle", "ωB97M-V_tunnelling_factor_at_the_highest_saddle": [1.0, 1.0, 1.0, 1.0]}, "doubts": ["Some of these results are doubtful; see the notes after them."], "notes_on_the_results": {"doubts": ["Only one of the two searches found the lowest saddle, and it found no other near it. So this pair's saddles are easily missed, and a far lower one may exist."]}, "run_times": ["search over shapes, conformers and spins, with the learned potential OrbMol-v2, 4 runs (5 to 13 atoms): 15 to 23 s each on 4 vCPUs (AMD EPYC).", "ωB97X-D3(BJ) relaxations and vibrations, and single points in four functionals, in PySCF (10 atoms): 106 s on 4 vCPUs (AMD EPYC).", "ωB97X-D3(BJ) relaxations and vibrations, and single points in four functionals, in PySCF, 3 runs (5 to 13 atoms): 83 to 745 s each on 8 vCPUs (AMD EPYC, Intel Xeon).", "search for a reaction's path, with the learned potential OrbMol-v2, 2 runs (18 atoms): 644 to 794 s each on 16 vCPUs (AMD EPYC).", "ωB97X-D3(BJ) relaxation of a complex, its vibrations, and single points in four functionals, in PySCF, 4 runs (18 atoms): 1,945 to 3,309 s each on 16 vCPUs (AMD EPYC, Intel Xeon).", "ωB97X-D3(BJ) saddle search and vibrations, and single points in four functionals, in PySCF (18 atoms): 5,328 s on 16 vCPUs (AMD EPYC).", "CCSD(T) in a triple-zeta basis, and MP2 in that and a quadruple-zeta one, in PySCF, 2 runs (5 to 10 atoms): 143 to 158 s each on 4 vCPUs (AMD EPYC).", "CCSD(T) in a triple-zeta basis, and MP2 in that and a quadruple-zeta one, in PySCF, 2 runs (8 to 13 atoms): 1,254 to 1,452 s each on 16 vCPUs (AMD EPYC, Intel Xeon)."]}